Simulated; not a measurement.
{"material": "P-3m1 Pr₂O₂S(0001) on Fd-3m Ge(111)", "family": "junctions of semiconductors and insulators", "design": {"substrate": "Ge", "film": "Pr2O2S", "fit": 1}, "method": "One abrupt interface between two stoichiometric slabs in vacuum, at 0 K, with the film strained to the substrate. Indices are on the axes of each space group's standard setting. Each crystal was relaxed beforehand in r²SCAN+rVV10 in VASP. The learned potential PET-MAD ranked its faces and endings, and with D3 chose the arrangement, and but for magnetic metals and some other magnets set the film's thinning and inner displacements and each slab's far face, which DFT holds as they are. r²SCAN+rVV10 in our DFT code (PAW, 480 eV, dipole correction) relaxed up to 6 Å on each side of the interface, and the same atoms of each slab alone, for up to three pairs of endings. The values are those of the pair with the highest work of separation less the cost of its two cuts, which is the potential's less what the bare slabs gain in DFT. A bare slab of diamond, Si, Ge or SiC is then run again, as a single point, from parallel spins on its atoms that lack a fourth neighbour. If that lowers it by over 0.02 J/m², the joined cell is run from the same start. A cell that spin lowers by over 0.005 J/m², and leaves with a force of over 0.3 eV/Å, is relaxed again with it, and each cell's lowest state counts. That is done for the first pair of endings, and for any other that trails it by less than the first's bare slabs gain plus 0.15 J/m², and their ranking then counts each joined cell's gain too. Band edges are those of the unstrained bulk crystals in HSE06, plus any spin–orbit shift, lined up by the atoms' potentials in each slab's middle, and followed to the interface along any field there. The spin–orbit shifts of Ge and Pr₂O₂S are from r²SCAN in VASP.", "check_against_measurements": {"summary": "The valence offsets were compared with published measurements on 103 pairs, whatever face was measured, and the conduction offsets on 40, many of them derived from measured gaps. They were 0.91 and 0.93 eV off (root mean square). Half of the valence offsets were within 0.38 eV, but 19 missed by over 1 eV, and the worst by 3.9 eV. Sorted afterwards, those with a face that is said to be made neutral by a partly filled plane, or with a warning of a field, did no better than predicting no change, and those with a gap of over 6 eV were about 1.2 eV off. The work and the dipole are unchecked. About a fifth of the library was added after this comparison: most of its magnets, ordered alloys and semimetals, every crystal of over 24 atoms, and those with Pr, Nd or a noble gas.", "properties": {"valence offset": {"bar": "missed, with a mean error in a change of 0.92 eV, against a bar of 0.35 and 1.76 for predicting no change", "least_change_taken_as_resolved": "0.95 eV"}, "conduction offset": {"bar": "missed, with a mean error in a change of 0.70 eV, against a bar of 0.35 and 1.42 for predicting no change", "least_change_taken_as_resolved": "0.95 eV"}}}, "known_limit": "Our DFT code often warns that a k-mesh, which is shifted off Γ, lacks the crystal's symmetry. For 107 bulk crystals with that warning, the HSE06 gaps were within 0.1 eV of VASP's. Its effect on the slabs is untested.", "warnings": ["The 4f electrons of Pr are held in the core, as for a trivalent atom, by pslibrary's PAW files with an added f projector that was set by agreement with VASP.", "In real Pr₂O₂S, 4f levels can lie inside this gap, which may then be narrower by over 1 eV, with a higher valence edge, and neither code has them.", "Nothing tests how far the two crystals would react in time, or whether this interface could be grown. Other faces, endings or oxygen contents can give very different values."], "caution": "Some of these results are doubtful; see the notes after them.", "substrate": {"formula": "Ge", "space_group": "Fd-3m", "lattice_lengths_A": [5.658, 5.658, 5.658], "face": "(111)", "cells_in_the_ending": 1, "outer_planes_before_relaxing": "Ge, Ge at 0.8 Å", "hse06_gap_eV": 0.67, "r2scan_rvv10_gap_without_spin_orbit_coupling_eV": 0.44, "spin_orbit_coupling_included": true, "bare_ionisation_energy_eV": 4.6, "bare_electron_affinity_eV": 3.93}, "film": {"formula": "Pr2O2S", "space_group": "P-3m1", "lattice_lengths_A": [3.997, 3.997, 6.865], "face": "(0001)", "cells_in_the_ending": 1, "outer_planes_before_relaxing": "O, Pr at 0.6 Å, S at 2.5 Å", "on_the_relaxed_bare_face": "each element's outermost atom lies at a depth of 0.0 Å for O, 0.6 Å for Pr and 2.5 Å for S", "note": "The lattice lengths are the unstrained crystal's, and the bare levels the strained film's.", "hse06_gap_eV": 3.88, "r2scan_rvv10_gap_without_spin_orbit_coupling_eV": 3.16, "spin_orbit_coupling_included": true, "bare_ionisation_energy_eV": 5.63, "bare_electron_affinity_eV": 1.76}, "fit": "1 cell of Pr₂O₂S(0001) on 1 of Ge(111), with [2-1-10] along [10-1], in 13.9 Å² and 30 atoms; the film is strained by +0.1% and +0.1% in the plane and +0.0% along its normal", "values": {"valence_offset_eV": null, "conduction_offset_eV": null, "work_of_separation_J_per_m2": null, "shortest_distance_across_A": null, "interface_dipole_eV": null, "alignment": null}, "standard_errors": {}, "definitions": {"valence_offset_eV": "The film's valence edge less the substrate's.", "conduction_offset_eV": "The film's conduction edge less the substrate's.", "work_of_separation_J_per_m2": "The energy to part the interface into two relaxed slabs, with the film still strained.", "shortest_distance_across_A": "The shortest distance between an atom of the substrate and one of the film.", "interface_dipole_eV": "How far joining raises the film's levels against the substrate's, from where a common vacuum level puts them."}, "search": ["Ge ends, before relaxing and in one cell of its face, in Ge, Ge at 0.8 Å", "Pr₂O₂S ends, before relaxing and in one cell of its face, in O, Pr at 0.6 Å, S at 2.5 Å", "the far face of Ge, away from the interface, is capped with hydrogen, which the count of atoms includes", "the potential has no spin, and was given La in place of Pr"], "other_endings": [], "bonding": null, "structure": {"cell_A": [[4.001, 0.0, 0.0], [-2.0, 3.465, 0.0], [0.0, 0.0, 57.6]], "symbols": "Ge Ge Ge Ge Ge Ge Ge Ge Ge Ge Ge Ge Ge Ge H O Pr S Pr O O Pr S Pr O O Pr S Pr O", "substrate_atoms": 15, "positions_from_the_learned_potential_A": [[2.01, 1.16, 8.71], [0.01, 2.31, 9.49], [0.01, 2.31, 11.94], [0.01, 0.0, 12.76], [0.0, 0.0, 15.21], [2.0, 1.15, 16.02], [2.0, 1.15, 18.47], [0.0, 2.31, 19.29], [0.0, 2.31, 21.74], [0.0, 0.0, 22.56], [1.99, 3.46, 25.01], [1.99, 1.15, 25.84], [1.98, 1.16, 28.29], [-0.02, 2.32, 29.17], [2.01, 1.16, 7.17], [1.99, 1.15, 50.43], [1.99, 3.46, 49.85], [-0.01, 2.31, 47.86], [1.99, 1.15, 45.9], [1.99, 3.46, 45.25], [1.99, 1.15, 43.47], [1.99, 3.46, 42.85], [-0.01, 2.3, 40.93], [1.99, 1.15, 39.01], [1.99, 3.46, 38.38], [1.99, 1.15, 36.61], [1.99, 3.46, 35.92], [-0.01, 2.31, 34.03], [2.0, 1.15, 31.94], [2.0, 3.45, 31.54]], "relaxed_positions_A": [[2.01, 1.16, 8.71], [0.01, 2.31, 9.49], [0.01, 2.31, 11.94], [0.01, 0.0, 12.76], [0.0, 0.0, 15.21], [2.0, 1.15, 16.02], [2.0, 1.15, 18.47], [0.0, 2.31, 19.29], [0.0, 2.31, 21.74], [0.0, 0.0, 22.56], [2.01, 3.46, 25.02], [2.01, 1.15, 25.83], [1.99, 1.16, 28.3], [-0.01, 2.31, 29.09], [2.01, 1.16, 7.17], [1.98, 1.15, 50.27], [1.98, 3.46, 49.69], [-0.02, 2.31, 47.71], [1.98, 1.15, 45.74], [1.98, 3.47, 45.09], [1.98, 1.16, 43.32], [1.98, 3.47, 42.69], [-0.02, 2.31, 40.77], [1.98, 1.16, 38.85], [1.98, 3.47, 38.23], [1.98, 1.16, 36.45], [1.98, 3.47, 35.83], [-0.02, 2.31, 33.9], [1.98, 1.16, 31.96], [1.98, 3.47, 31.44]], "largest_force_eV_per_A": 0.167}, "spins_of_the_dangling_bonds": ["from a start with parallel spins, and in our DFT code's spheres, the one atom with a dangling bond on Ge's joining face keeps 0.21 µB when it's bare, and 0.15 µB in the joined cell", "spin on the dangling bonds of its joining face lowers Ge's bare slab by 0.11 J/m²", "starting the dangling bonds with spin lowers the joined cell by 0.02 J/m²"], "notes_on_the_results": {"warnings": ["Alone, the slab of Ge has states deep in its gap, as a face that isn't fully reconstructed does. Its bare levels, the dipole and the work may therefore be far from a real surface's, and so may the line-up where the crystals hardly bond.", "The joined cell has next to no gap in r²SCAN, so the offsets depend on how the states there are filled.", "The dangling bonds' spins were started only in the collinear ways that the method names, on structures that were found without them. r²SCAN often favours magnetism too much, and the real face may have none."], "why_null": "Values of valence_offset_eV, conduction_offset_eV, work_of_separation_J_per_m2, shortest_distance_across_A, interface_dipole_eV, alignment and bonding that aren't known to be sound are left out."}, "run_times": ["structure search with the learned potential PET-MAD and D3 (30 atoms): 85 s on 16 vCPUs (AMD EPYC).", "r²SCAN+rVV10 potentials and edges of a bulk crystal in our DFT code, 2 runs (2 to 5 atoms): 3 to 5 s each on 16 vCPUs (AMD EPYC).", "HSE06 band edges of a bulk crystal in our DFT code (2 atoms): 4 s on 16 vCPUs (AMD EPYC).", "HSE06 band edges of a bulk crystal in our DFT code (5 atoms): 16 s on 16 vCPUs (AMD EPYC).", "r²SCAN+rVV10 relaxation of a slab in our DFT code, 3 runs (15 to 30 atoms): 23 to 150 s each on 16 vCPUs (AMD EPYC).", "r²SCAN+rVV10 single point of a slab in our DFT code, 3 runs (15 to 30 atoms): 12 to 41 s each on 16 vCPUs (AMD EPYC).", "r²SCAN+rVV10 single point of a slab, from further starts of its spins, in our DFT code, 2 runs (15 to 30 atoms): 16 to 67 s each on 16 vCPUs (AMD EPYC).", "HSE06 band edges of Ge, at listed points and over the zone, in our DFT code (2 atoms): 8 s on 16 vCPUs (AMD EPYC).", "HSE06 band edges of Pr₂O₂S, at listed points and over the zone, in our DFT code (5 atoms): 15 s on 16 vCPUs (AMD EPYC)."]}